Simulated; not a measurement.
{"property": "nucleation of a metal on a surface: a small cluster, flat against heaped", "metal": "Pt", "atoms": 4, "substrate": "Al(111)", "series": ["Pt clusters on Al(111), by the number of atoms", "Clusters of 4 atoms on Al(111), by the metal", "Clusters of 4 Pt atoms, by the substrate"], "slab": "The slab was cut from the bulk crystal, and its lowest 32 atoms are held. Its cell has 64 atoms.", "method": "Plane-wave PAW DFT, with a dipole correction, a 3×3 k-mesh and 0.15 eV of Gaussian smearing, from which the energies are extrapolated to none. r²SCAN+rVV10 (cutoff 570 eV) chose the structures. RPBE (420 eV) and PBEsol (420 eV) relaxed those again wherever they give a value, with no wider search. Each of these has its own lattice constant. In the DFT code each final energy had a search for lower electronic states with collinear spins, which doesn't try every magnetic order. There is no spin–orbit, zero-point or thermal term, and no vibrations were calculated. The free atom is in each method's lowest state, which needn't be the real atom's.", "search": "The learned potentials PET-MAD-S v1.6.0 and PET-OMat-S v1.0.0 (with D3) relaxed 200 random, grown and altered starts, and any that split or came within 4.3 Å of its periodic image was dropped. r²SCAN+rVV10 at 450 eV on a 2×2 k-mesh shifted off Γ began to relax 17 of their low structures, and went on with 8, of which 4 had the full settings. A potential also chose some of the relaxations' steps, but every structure here ends on DFT's own forces (at most 0.06 eV/Å, or 0.08 in the other relaxed methods).", "definitions": "A cluster is heaped if an atom sits on top of others, or stands over 1.2 Å above one and clearly further from the slab, so an upright one counts. Any other is called flat, and can be tilted, puckered or even three-dimensional. Either may be a saddle. One under which a bond of the slab has parted counts apart, as reacted. Reactions, alloying and defects weren't searched for. But for their difference, the energies are of the lower of flat and heaped, and a positive binding is a gain.", "known_errors": "This method missed our own marks against measurements. In r²SCAN+rVV10, dimers' binding on metals had a median error of 47% (0.09 eV; always guessing the measured median gives 34%), too strong in 6 of 14, with the right sign in 10 of 11 changes over 0.1 eV. Lone atoms' binding, nearly all on metals, had a median error of 26% (0.53 eV; always guessing the measured median gives 15%), too strong in 21 of 26, with the right sign in 48 of 62 changes over 0.1 eV. Whether the flat cluster of six is the lower gave the observed wetting in 50 of 59 pairs, and wrongly said 'wets' in 9 and 'does not wet' in 0, while guessing that metals alone are wetted gets 50. No nitride, silica or passivated face was among these. A search of twice the effort from another seed, on 25 random pairs of this sort, ended over 0.1 eV lower for 8 of 129 structures and as much higher for 1 (by at most 1.2 eV, or 11% of that one's binding against free atoms). It found 6 forms that the first hadn't, and missed 3. With a denser mesh (and a metal one layer thicker) or a wider sheet, the binding per atom of 12 clusters of four against free atoms moved by at most 0.09 eV (2%). Heaped less flat moved by at most 0.11 eV (10% of its mean size), but for one case whose new search missed the lowest heap, by 2.0 eV.", "doubts": ["Some of these results are doubtful; see the notes after them."], "energies_eV": {"heaped less flat, for the whole cluster (positive if flat is lower)": {"r²SCAN+rVV10": 1.89}, "binding per atom, against lone adatoms": {"r²SCAN+rVV10": 0.11}, "binding of the last atom, against a lone adatom": {"r²SCAN+rVV10": -0.03}, "energy per atom over the bulk metal": {"r²SCAN+rVV10": -0.42}, "binding per atom, against free atoms": {"r²SCAN+rVV10": 6.53}, "binding against two clusters, of 2 and 2 atoms": {"r²SCAN+rVV10": 0.21}}, "changes_of_form": ["In RPBE the flat cluster fell apart.", "In PBEsol the flat cluster reacted with the surface."], "reacted_over_the_lowest_intact_in_r²SCAN+rVV10_eV": -1.97, "structures_in_r²SCAN+rVV10": {"surface_cell_ang": [[11.28, 0.0], [5.64, 9.77]], "flat": {"shape": "planar", "raised_atoms": 0, "distances_between_neighbours_ang": [2.7, 2.73, 2.99, 3.0], "each_atom's_nearest_in_the_slab_ang": ["Al 2.43, Al 2.43, Al 2.44", "Al 2.37, Al 2.37, Al 2.40", "Al 2.35, Al 2.36, Al 2.54, Al 2.68", "Al 2.34, Al 2.38, Al 2.40"], "heights_over_the_clean_slab's_highest_atom_but_H_ang": [1.73, 1.63, 1.52, 1.59], "largest_move_of_a_slab_atom_but_H_ang": 0.53, "atoms'_Hirshfeld_moments_muB": [0.0, 0.0, 0.0, 0.0], "moment_of_the_cell_muB": 0.0, "work_function_eV": 4.51, "binding_within_the_cluster_lifted_off_and_frozen_eV": 7.64, "binding_of_that_frozen_cluster_to_the_slab_eV": 18.49, "distance_to_its_periodic_image_ang": 5.9, "atoms_from_its_middle_ang": ["Pt -0.28 -0.58 0.12", "Pt -1.65 1.78 0.01", "Pt 1.34 1.94 -0.10", "Pt 0.59 -3.14 -0.03"], "nearest_slab_atoms_ang": ["Al -0.75 -4.25 -1.59", "Al 0.73 3.59 -1.66", "Al 2.52 0.73 -1.73", "Al -0.31 0.96 -1.77", "Al -2.03 3.50 -1.57", "Al 1.06 -1.50 -1.70", "Al -3.35 0.91 -1.43", "Al 2.31 -3.97 -1.48", "Al -1.89 -1.63 -1.36", "Al 3.42 3.20 -1.22"]}, "heaped": {"shape": "three-dimensional", "raised_atoms": 1, "distances_between_neighbours_ang": [2.6, 2.6, 2.6, 2.86, 2.86, 2.86], "each_atom's_nearest_in_the_slab_ang": ["Al 2.37, Al 2.37, Al 2.43", "Al 3.78", "Al 2.37, Al 2.37, Al 2.42", "Al 2.37, Al 2.37, Al 2.42"], "heights_over_the_clean_slab's_highest_atom_but_H_ang": [1.66, 3.67, 1.66, 1.66], "largest_move_of_a_slab_atom_but_H_ang": 0.16, "atoms'_Hirshfeld_moments_muB": [0.0, 0.0, 0.0, 0.0], "moment_of_the_cell_muB": 0.0, "work_function_eV": 4.56, "binding_within_the_cluster_lifted_off_and_frozen_eV": 10.27, "binding_of_that_frozen_cluster_to_the_slab_eV": 13.95, "distance_to_its_periodic_image_ang": 8.4, "atoms_from_its_middle_ang": ["Pt -1.43 0.83 -0.50", "Pt 0.00 0.00 1.51", "Pt 1.43 0.82 -0.50", "Pt 0.00 -1.65 -0.50"], "nearest_slab_atoms_ang": ["Al -2.96 -0.03 -2.10", "Al -1.50 -2.56 -2.10", "Al 1.47 2.58 -2.10", "Al -1.45 2.58 -2.10", "Al 2.97 -0.02 -2.09", "Al 1.51 -2.56 -2.09", "Al 0.00 0.00 -2.28"]}, "reacted": {"shape": "planar", "distances_between_neighbours_ang": [2.83, 2.96, 3.28], "each_atom's_nearest_in_the_slab_ang": ["Al 2.40, Al 2.40, Al 2.45, Al 2.53, Al 2.55", "Al 2.36, Al 2.41, Al 2.50", "Al 2.34, Al 2.36, Al 2.51, Al 2.53", "Al 2.47, Al 2.50, Al 2.54, Al 2.58, Al 2.64, Al 2.66"], "heights_over_the_clean_slab's_highest_atom_but_H_ang": [1.32, 1.69, 1.62, -0.39], "slab_bonds_parted": {"Al–Al": 11}, "largest_move_of_a_slab_atom_but_H_ang": 2.7, "atoms'_Hirshfeld_moments_muB": [0.0, 0.0, 0.0, 0.0], "moment_of_the_cell_muB": 0.0, "work_function_eV": 4.36, "distance_to_its_periodic_image_ang": 5.4, "atoms_from_its_middle_ang": ["Pt -0.39 3.09 0.26", "Pt 0.34 -0.09 0.63", "Pt 1.61 -2.76 0.56", "Pt -1.57 -0.25 -1.45"], "nearest_slab_atoms_ang": ["Al -0.09 -2.26 -0.96", "Al 3.20 -2.48 -1.16", "Al 2.67 -0.47 0.67", "Al 0.40 1.41 -1.26", "Al -1.32 4.89 -1.04", "Al 1.60 2.00 1.19", "Al -2.76 -0.99 -3.48", "Al -4.04 -0.09 -1.09", "Al 1.53 -4.84 -0.84", "Al -2.48 2.27 -0.89", "Al 1.47 4.49 -0.77", "Al -1.33 1.51 -3.41", "Al 0.15 -0.90 -3.37", "Al -2.76 -2.63 -1.10"]}}, "lone_adatom": {"binding_against_the_free_atom_eV": {"r²SCAN+rVV10": 6.42, "RPBE": 5.63, "PBEsol": 6.73}, "in_r²SCAN+rVV10": {"each_atom's_nearest_in_the_slab_ang": ["Al 2.36, Al 2.36, Al 2.36"], "heights_over_the_clean_slab's_highest_atom_but_H_ang": [1.62], "largest_move_of_a_slab_atom_but_H_ang": 0.15, "atoms'_Hirshfeld_moments_muB": [0.0], "moment_of_the_cell_muB": 0.0, "work_function_eV": 4.19}}, "free_atom's_unpaired_electrons": {"r²SCAN+rVV10": 2.0, "RPBE": 2.0, "PBEsol": 2.0}, "bulk_metal_cohesive_energy_eV": {"r²SCAN+rVV10": 6.11, "RPBE": 4.83, "PBEsol": 6.41}, "clean_slab_in_r²SCAN+rVV10": {"work_function_eV": 4.14}, "other_runs": "Those of the lone adatom, the clean slab and the other references are in this pair's record of two atoms, and each smaller cluster's in its own.", "notes_on_the_results": {"doubts": ["With 4 Pt a learned potential gave a lower structure that came too near its periodic image, such as an endless chain, so a larger cell may hold a lower and longer shape.", "With 4 Pt a reacted structure lies lower in r²SCAN+rVV10, so the intact ones that the energies use are only metastable.", "The program questioned the state or energy of the free atom in PBEsol (fractionally_occupied_shell)."]}, "run_times": ["search for a cluster's structures on the learned potential PET-MAD-S v1.6.0 (68 atoms): 538 s on 8 vCPUs (Intel Xeon).", "search for a cluster's structures on the learned potential PET-OMat-S v1.0.0 (68 atoms): 478 s on 8 vCPUs (AMD EPYC).", "r²SCAN+rVV10 points of a first look at a cluster (first steps chosen on PET-MAD-S v1.6.0, corrected to them), in the DFT code, 8 runs (68 atoms): 45 to 87 s each on 8 vCPUs (AMD EPYC, AMD EPYC 9755, Intel Xeon).", "r²SCAN+rVV10 points of a first look at a cluster (first steps chosen on PET-OMat-S v1.0.0, corrected to them), in the DFT code, 9 runs (68 atoms): 44 to 93 s each on 8 vCPUs (AMD EPYC, AMD EPYC 9755, Intel Xeon).", "r²SCAN+rVV10 points that relax a cluster (first steps chosen on PET-MAD-S v1.6.0, corrected to them), in the DFT code (68 atoms): 180 s on 8 vCPUs (Intel Xeon).", "r²SCAN+rVV10 points that relax a cluster (first steps chosen on PET-OMat-S v1.0.0, corrected to them), in the DFT code (68 atoms): 522 s on 8 vCPUs (AMD EPYC 9755).", "r²SCAN+rVV10 points that relax a cluster, with the search for lower states (first steps chosen on PET-OMat-S v1.0.0, corrected to them), in the DFT code, 3 runs (68 atoms): 309 to 2,287 s each on 16 vCPUs (AMD EPYC, AMD EPYC 9755, Intel Xeon).", "r²SCAN+rVV10 points that relax a cluster, with the search for lower states (first steps chosen on PET-MAD-S v1.6.0, corrected to them), in the DFT code (68 atoms): 597 s on 16 vCPUs (Intel Xeon).", "RPBE points that relax a cluster, with the search for lower states (first steps chosen on PET-OMat-S v1.0.0, corrected to them), in the DFT code (68 atoms): 111 s on 16 vCPUs (AMD EPYC).", "PBEsol points that relax a cluster, with the search for lower states (first steps chosen on PET-OMat-S v1.0.0, corrected to them), in the DFT code (68 atoms): 330 s on 16 vCPUs (Intel Xeon).", "r²SCAN+rVV10 single points of a cluster lifted off its slab, with the search for lower states, in the DFT code, 2 runs (4 atoms): 469 to 891 s each on 8 vCPUs (AMD EPYC 9755).", "RPBE points that relax a cluster, with the search for lower states (first steps chosen on PET-MAD-S v1.6.0, corrected to them), in the DFT code (68 atoms): 250 s on 16 vCPUs (Intel Xeon).", "PBEsol points that relax a cluster, with the search for lower states (first steps chosen on PET-MAD-S v1.6.0, corrected to them), in the DFT code (68 atoms): 292 s on 16 vCPUs (Intel Xeon)."]}